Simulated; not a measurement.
{"material": "P4₁2₁2 TeO₂(110) on P2₁/c PrCuS₂(001)", "family": "junctions of semiconductors and insulators", "design": {"substrate": "PrCuS2", "film": "TeO2", "fit": 1}, "method": "One abrupt interface between two stoichiometric slabs in vacuum, at 0 K, with the film strained to the substrate. Indices are on the axes of each space group's standard setting. Each crystal was relaxed beforehand in r²SCAN+rVV10 in VASP. The learned potential PET-MAD ranked its faces and endings, and with D3 chose the arrangement, and but for magnetic metals and some other magnets set the film's thinning and inner displacements and each slab's far face, which DFT holds as they are. r²SCAN+rVV10 in our DFT code (PAW, 480 eV, dipole correction) relaxed up to 6 Å on each side of the interface, and the same atoms of each slab alone, for up to three pairs of endings. The values are those of the pair with the highest work of separation less the cost of its two cuts, which is the potential's less what the bare slabs gain in DFT. Band edges are those of the unstrained bulk crystals in HSE06, plus any spin–orbit shift from r²SCAN in VASP, lined up by the atoms' potentials in each slab's middle, and followed to the interface along any field there.", "check_against_measurements": {"summary": "The valence offsets were compared with published measurements on 103 pairs, whatever face was measured, and the conduction offsets on 40, many of them derived from measured gaps. They were 0.91 and 0.93 eV off (root mean square). Half of the valence offsets were within 0.38 eV, but 19 missed by over 1 eV, and the worst by 3.9 eV. Sorted afterwards, those with a face that is said to be made neutral by a partly filled plane, or with a warning of a field, did no better than predicting no change, and those with a gap of over 6 eV were about 1.2 eV off. The work and the dipole are unchecked. About a fifth of the library was added after this comparison: most of its magnets, ordered alloys and semimetals, every crystal of over 24 atoms, and those with Pr, Nd or a noble gas.", "properties": {"valence offset": {"bar": "missed, with a mean error in a change of 0.92 eV, against a bar of 0.35 and 1.76 for predicting no change", "least_change_taken_as_resolved": "0.95 eV"}, "conduction offset": {"bar": "missed, with a mean error in a change of 0.70 eV, against a bar of 0.35 and 1.42 for predicting no change", "least_change_taken_as_resolved": "0.95 eV"}}}, "warnings": ["The 4f electrons of Pr are held in the core, as for a trivalent atom, by pslibrary's PAW files with an added f projector that was set by agreement with VASP.", "In real PrCuS₂, 4f levels can lie inside this gap, which may then be narrower, and neither code has them.", "Nothing tests how far the two crystals would react in time, or whether this interface could be grown. Other faces, endings or oxygen contents can give very different values."], "caution": "Some of these results are doubtful; see the notes after them.", "substrate": {"formula": "PrCuS2", "space_group": "P2_1/c", "lattice_lengths_A": [6.531, 7.22, 6.86], "face": "(001)", "cells_in_the_ending": 1, "outer_planes_before_relaxing": "S, Cu at 0.4 Å, PrS at 1.4 Å, PrS at 2.0 Å (the cut goes through a plane of S₂, and leaves it partly filled, with S)", "on_the_relaxed_bare_face": "each element's outermost atom lies at a depth of 0.0 Å for S, 1.3 Å for Pr and 1.4 Å for Cu", "hse06_gap_eV": 2.06, "r2scan_rvv10_gap_without_spin_orbit_coupling_eV": 1.37, "spin_orbit_coupling_included": true, "bare_ionisation_energy_eV": 5.7, "bare_electron_affinity_eV": 3.65}, "film": {"formula": "TeO2", "space_group": "P4_12_12", "lattice_lengths_A": [4.776, 4.776, 7.6], "face": "(110)", "cells_in_the_ending": 1, "outer_planes_before_relaxing": "Te₂, O₂ at 0.4 Å, O₂ at 1.3 Å, O₂ at 2.0 Å (the cut goes through a plane of Te₄, and leaves it partly filled, with Te₂)", "on_the_relaxed_bare_face": "each element's outermost atom lies at a depth of 0.0 Å for O and 0.6 Å for Te", "note": "The lattice lengths are the unstrained crystal's, and the bare levels the strained film's.", "hse06_gap_eV": 4.13, "r2scan_rvv10_gap_without_spin_orbit_coupling_eV": 3.46, "spin_orbit_coupling_included": true, "bare_ionisation_energy_eV": 6.13, "bare_electron_affinity_eV": 2.01}, "fit": "1 cell of TeO₂(110) on 1 of PrCuS₂(001), with [1-10] along [100], in 47.2 Å² and 128 atoms; the film is strained by −3.3% and −5.0% in the plane and +1.1% along its normal", "values": {"valence_offset_eV": -1.31, "conduction_offset_eV": 0.76, "work_of_separation_J_per_m2": 1.18, "shortest_distance_across_A": 2.37, "interface_dipole_eV": -0.88, "alignment": "straddling (type I), with the lower conduction edge in PrCuS₂ and the higher valence edge in PrCuS₂"}, "standard_errors": {}, "definitions": {"valence_offset_eV": "The film's valence edge less the substrate's.", "conduction_offset_eV": "The film's conduction edge less the substrate's.", "work_of_separation_J_per_m2": "The energy to part the interface into two relaxed slabs, with the film still strained.", "shortest_distance_across_A": "The shortest distance between an atom of the substrate and one of the film.", "interface_dipole_eV": "How far joining raises the film's levels against the substrate's, from where a common vacuum level puts them."}, "search": ["the learned potential PET-MAD, with D3's dispersion, relaxed 64 placings of 2 pairs of endings, and has a work of separation of 1.23 J/m² for this one", "PrCuS₂ ends, before relaxing and in one cell of its face, in S, Cu at 0.4 Å, PrS at 1.4 Å, PrS at 2.0 Å (the cut goes through a plane of S₂, and leaves it partly filled, with S)", "TeO₂ ends, before relaxing and in one cell of its face, in Te₂, O₂ at 0.4 Å, O₂ at 1.3 Å, O₂ at 2.0 Å (the cut goes through a plane of Te₄, and leaves it partly filled, with Te₂)", "TeO₂ is chiral, and the search may have laid it in either hand", "the potential has no spin, and was given La in place of Pr"], "other_endings": ["in the same DFT with TeO₂ ending in O, Te₂ at 0.5 Å, O at 0.8 Å, O₂ at 1.7 Å (the cut goes through a plane of TeO₂, and leaves it partly filled, with O), which ranks 0.31 J/m² behind: valence offset −1.28 eV, conduction offset +0.79 eV, dipole −0.39 eV and work of separation 0.95 J/m², with a bare ionisation energy of 6.59 eV for TeO₂ and O–Pr nearest across (its joined cell's furthest atom, of O, moved 1.75 Å; less sure, for a rearranged joined cell)"], "bonding": "shortest distance across 2.37 Å (O–Pr, the film's atom first); contacts within 1.17 times their covalent radii and 0.7 Å of both atoms' shortest: O–Pr 6.4 per nm² at 2.37–2.58 Å, Te–S 2.1 per nm² at 2.47 Å, Te–Cu 2.1 per nm² at 3.13 Å", "structure": {"cell_A": [[6.531, 0.0, 0.0], [0.0, 7.22, 0.0], [0.0, 0.0, 60.48]], "symbols": "S Cu Pr S S Pr Cu S S Cu Pr S S Pr Cu S S Cu Pr S S Pr Cu S S Cu Pr S S Pr Cu S S Cu Pr S S Pr Cu S S Cu Pr S S Pr Cu S S Cu Pr S S Pr Cu S Te Te O O O O O O O O Te Te Te Te O O O O O O O O Te Te Te Te O O O O O O O O Te Te Te Te O O O O O O O O Te Te Te Te O O O O O O O O Te Te Te Te O O O O O O O O Te Te", "substrate_atoms": 56, "positions_from_the_learned_potential_A": [[2.63, 5.13, 7.34], [0.99, 4.7, 8.88], [1.93, 0.25, 8.68], [5.86, 6.45, 8.95], [0.26, 2.62, 9.12], [4.34, 4.12, 9.32], [5.65, 1.13, 10.43], [3.43, 1.68, 10.59], [2.26, 5.59, 10.78], [0.0, 6.05, 11.16], [1.39, 3.19, 12.08], [5.31, 4.44, 12.31], [6.41, 0.83, 12.66], [3.81, 6.86, 12.81], [5.18, 2.47, 13.77], [2.95, 1.98, 14.16], [1.79, 5.24, 14.17], [6.09, 4.75, 14.56], [0.94, 0.38, 15.51], [4.85, 6.39, 15.69], [5.95, 2.78, 16.03], [3.33, 3.99, 16.22], [4.71, 1.14, 17.17], [2.48, 1.63, 17.56], [1.32, 5.59, 17.57], [5.62, 6.08, 17.96], [0.46, 3.23, 18.91], [4.38, 4.44, 19.09], [5.47, 0.83, 19.43], [2.86, 6.84, 19.62], [4.23, 2.47, 20.57], [2.0, 1.98, 20.95], [0.84, 5.24, 20.97], [5.14, 4.75, 21.35], [6.52, 0.38, 22.3], [3.9, 6.39, 22.49], [5.0, 2.78, 22.83], [2.38, 3.99, 23.01], [3.76, 1.14, 23.96], [1.53, 1.63, 24.35], [0.37, 5.59, 24.36], [4.67, 6.08, 24.75], [6.06, 3.24, 25.76], [3.44, 4.44, 25.89], [4.56, 0.82, 26.19], [1.94, 6.85, 26.41], [3.32, 2.42, 27.34], [1.06, 1.95, 27.86], [6.45, 5.32, 27.85], [4.26, 4.69, 28.1], [5.7, 0.33, 29.45], [3.14, 6.35, 29.28], [4.15, 2.8, 29.54], [1.44, 4.1, 29.91], [2.41, 1.24, 29.64], [0.83, 1.7, 31.4], [0.72, 2.29, 52.53], [3.77, 0.72, 52.57], [1.65, 0.66, 52.31], [5.7, 1.45, 53.14], [3.64, 2.23, 51.45], [4.26, 6.62, 51.36], [0.96, 5.43, 50.55], [0.2, 2.58, 50.72], [2.53, 3.6, 49.49], [5.03, 4.43, 49.89], [0.51, 4.09, 49.37], [3.8, 2.22, 49.31], [3.8, 5.79, 49.38], [0.52, 0.25, 49.24], [5.09, 7.06, 48.76], [2.59, 0.76, 49.18], [0.27, 1.63, 47.92], [1.0, 6.09, 47.98], [4.14, 5.18, 47.34], [3.46, 2.4, 47.22], [5.83, 3.46, 46.27], [1.78, 4.25, 46.29], [3.8, 3.85, 46.03], [0.51, 2.04, 45.9], [0.56, 5.65, 45.91], [3.81, 0.24, 45.78], [1.78, 7.07, 45.54], [5.83, 0.64, 45.51], [3.44, 1.65, 44.54], [4.14, 6.04, 44.56], [0.89, 5.26, 43.85], [0.2, 2.43, 43.83], [2.56, 3.46, 42.85], [5.05, 4.25, 42.88], [0.53, 3.85, 42.61], [3.78, 2.04, 42.49], [3.83, 5.65, 42.49], [0.54, 0.24, 42.36], [5.05, 7.07, 42.12], [2.56, 0.64, 42.1], [0.18, 1.65, 41.13], [0.88, 6.04, 41.14], [4.15, 5.26, 40.44], [3.46, 2.43, 40.42], [5.83, 3.46, 39.44], [1.78, 4.25, 39.46], [3.8, 3.85, 39.2], [0.51, 2.04, 39.07], [0.56, 5.65, 39.08], [3.81, 0.24, 38.95], [1.78, 7.07, 38.71], [5.83, 0.64, 38.69], [3.41, 1.49, 37.55], [4.17, 5.95, 37.84], [0.96, 5.17, 37.06], [0.26, 2.42, 36.99], [2.56, 3.39, 35.78], [5.04, 4.2, 36.16], [0.56, 3.84, 35.73], [3.87, 2.0, 35.52], [3.88, 5.66, 35.77], [0.63, 0.42, 35.46], [5.15, 7.08, 35.58], [2.63, 0.7, 34.87], [0.13, 1.92, 34.48], [0.66, 6.45, 33.82], [4.29, 5.4, 33.77], [3.87, 2.5, 33.38], [0.38, 5.98, 31.09], [2.48, 4.51, 31.99], [4.27, 4.06, 32.44], [1.7, 6.79, 32.23]], "relaxed_positions_A": [[2.63, 5.13, 7.34], [0.99, 4.7, 8.88], [1.93, 0.25, 8.68], [5.86, 6.45, 8.95], [0.26, 2.62, 9.12], [4.34, 4.12, 9.32], [5.65, 1.13, 10.43], [3.43, 1.68, 10.59], [2.26, 5.59, 10.78], [0.0, 6.05, 11.16], [1.39, 3.19, 12.08], [5.31, 4.44, 12.31], [6.41, 0.83, 12.66], [3.81, 6.86, 12.81], [5.18, 2.47, 13.77], [2.95, 1.98, 14.16], [1.79, 5.24, 14.17], [6.09, 4.75, 14.56], [0.94, 0.38, 15.51], [4.85, 6.39, 15.69], [5.95, 2.78, 16.03], [3.33, 3.99, 16.22], [4.71, 1.14, 17.17], [2.48, 1.63, 17.56], [1.32, 5.59, 17.57], [5.62, 6.08, 17.96], [0.46, 3.23, 18.91], [4.38, 4.44, 19.09], [5.47, 0.83, 19.43], [2.86, 6.84, 19.62], [4.23, 2.47, 20.57], [2.0, 1.98, 20.95], [0.84, 5.24, 20.97], [5.14, 4.75, 21.35], [6.52, 0.38, 22.3], [3.9, 6.39, 22.49], [5.0, 2.78, 22.83], [2.38, 3.99, 23.01], [3.76, 1.14, 23.96], [1.53, 1.63, 24.35], [0.37, 5.59, 24.36], [4.67, 6.08, 24.75], [6.05, 3.23, 25.71], [3.44, 4.43, 25.85], [4.56, 0.82, 26.19], [1.95, 6.84, 26.4], [3.32, 2.42, 27.34], [1.04, 1.95, 27.81], [6.46, 5.3, 27.8], [4.27, 4.67, 28.08], [5.72, 0.32, 29.37], [3.14, 6.33, 29.23], [4.14, 2.8, 29.53], [1.44, 4.09, 29.86], [2.43, 1.2, 29.65], [0.78, 1.69, 31.32], [0.73, 2.27, 52.5], [3.78, 0.69, 52.54], [1.66, 0.63, 52.28], [5.71, 1.42, 53.11], [3.65, 2.2, 51.43], [4.28, 6.6, 51.33], [0.97, 5.41, 50.52], [0.21, 2.56, 50.69], [2.54, 3.57, 49.46], [5.05, 4.4, 49.86], [0.52, 4.06, 49.34], [3.81, 2.19, 49.28], [3.81, 5.76, 49.35], [0.53, 0.22, 49.22], [5.1, 7.03, 48.73], [2.6, 0.74, 49.16], [0.28, 1.6, 47.9], [1.01, 6.06, 47.95], [4.16, 5.15, 47.31], [3.47, 2.37, 47.19], [5.84, 3.43, 46.24], [1.79, 4.22, 46.26], [3.81, 3.83, 46.0], [0.52, 2.02, 45.87], [0.57, 5.63, 45.88], [3.82, 0.22, 45.75], [1.79, 7.04, 45.51], [5.84, 0.61, 45.49], [3.46, 1.62, 44.52], [4.15, 6.01, 44.53], [0.9, 5.23, 43.82], [0.21, 2.4, 43.8], [2.57, 3.43, 42.83], [5.06, 4.22, 42.85], [0.54, 3.83, 42.59], [3.79, 2.02, 42.46], [3.84, 5.63, 42.47], [0.55, 0.22, 42.34], [5.06, 7.04, 42.1], [2.57, 0.61, 42.07], [0.19, 1.62, 41.1], [0.89, 6.01, 41.12], [4.16, 5.23, 40.41], [3.47, 2.4, 40.39], [5.84, 3.43, 39.41], [1.79, 4.22, 39.44], [3.81, 3.83, 39.17], [0.52, 2.02, 39.05], [0.57, 5.63, 39.05], [3.82, 0.22, 38.92], [1.79, 7.04, 38.68], [5.84, 0.61, 38.66], [3.43, 1.48, 37.55], [4.18, 5.94, 37.8], [0.92, 5.16, 37.04], [0.24, 2.41, 36.96], [2.54, 3.37, 35.84], [5.03, 4.2, 36.05], [0.56, 3.83, 35.71], [3.84, 2.01, 35.51], [3.88, 5.67, 35.75], [0.6, 0.42, 35.43], [5.13, 7.08, 35.54], [2.61, 0.71, 34.88], [0.12, 1.91, 34.45], [0.64, 6.45, 33.79], [4.22, 5.45, 33.73], [3.79, 2.56, 33.41], [0.36, 5.97, 31.03], [2.43, 4.55, 31.96], [4.21, 4.08, 32.44], [1.65, 6.77, 32.19]], "largest_force_eV_per_A": 0.038}, "notes_on_the_results": {"warnings": ["PrCuS₂'s bare levels, and so the dipole, are those of its partly filled plane, and may be far from a real surface's. So may the line-up, where the crystals hardly bond.", "TeO₂'s bare levels, and so the dipole, are those of its partly filled plane, and may be far from a real surface's. So may the line-up, where the crystals hardly bond.", "The joined cell has rearranged, moving an atom of O in TeO₂ by 3.2 Å, and another search could end elsewhere."]}, "run_times": ["structure search with the learned potential PET-MAD and D3 (128 atoms): 550 s on 16 vCPUs (AMD EPYC).", "r²SCAN+rVV10 potentials and edges of a bulk crystal in our DFT code, 2 runs (12 to 16 atoms): 5 to 13 s each on 16 vCPUs (AMD EPYC).", "HSE06 band edges of a bulk crystal in our DFT code (16 atoms): 38 s on 16 vCPUs (Intel Xeon).", "HSE06 band edges of a bulk crystal in our DFT code (12 atoms): 10 s on 16 vCPUs (AMD EPYC).", "r²SCAN+rVV10 relaxation of a slab in our DFT code, 5 runs (56 to 128 atoms): 203 to 575 s each on 16 vCPUs (Intel Xeon).", "r²SCAN+rVV10 single point of a slab in our DFT code, 5 runs (56 to 128 atoms): 50 to 170 s each on 16 vCPUs (AMD EPYC, Intel Xeon)."]}